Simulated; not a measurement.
{"reaction": "InH2F + H2 → InH3 + HF", "what": "Hydrogenolysis in the gas: one H of H2 takes the place of F on In, and that leaves with the other.", "about": "One reaction of two uncharged molecules in the gas. The first is a precursor for atomic layer or chemical vapour deposition, a fragment of one or the product of its earlier exchanges, and the other a co-reactant, etchant, by-product or radical that it may meet. Such reactions run where doses overlap, and are only analogues of those on a surface. The reaction was listed by rule, so the same pair may react faster in another way, and its molecules may never have been made. Each is taken as a monomer, though some, such as BH3 and many of Al's, dimerise. Formulas show which atoms are joined, and no multiple bonds.", "method": {"program": "PySCF 2.15.1, in Gaussian basis sets with density fitting. Elements beyond Kr have scalar-relativistic core potentials, and lighter ones no relativity.", "search": "The learned potential OrbMol-v2 searched each molecule's shapes, conformers and spins. It sought the path from random guesses with the bonds half made, and by drawing the free molecules together, and followed each saddle down on both sides. Isomers of one complex are taken to interconvert freely.", "structures": "The lowest few forms of each molecule and the lowest path's saddles were relaxed in ωB97X-D3(BJ), in def2-TZVP with def2-SVP on C and H. So were that path's intermediates, and the reactants' complex and the deepest one where the potential binds them by over 34 kJ/mol, in one whole spin. That functional also gave the harmonic vibrations (by finite differences), the dipoles, the Mayer bond orders and the Hirshfeld charges, whose free atoms are spherical, spin-restricted Hartree–Fock ones.", "energies": "Single points on those structures in def2-TZVPD, with no counterpoise correction. ωB97M-V is the main method, and each molecule has the spin that is lowest in it. Open shells are unrestricted, and so is a singlet saddle, pair's complex or molecule with a partly filled d shell, where ωB97X-D3(BJ) finds that lower. Those states were tested for stability only in that functional, from which the others start. The d⁰ molecules of Cr, Ru and Os were tested too, unless a doubt says otherwise, but are taken as open shells only where all four functionals prefer that by 8 kJ/mol or more, since exact exchange favours it. Other singlet molecules are restricted and untested. r²SCAN has no exact exchange, and usually puts barriers too low. Spin–orbit coupling is left out, but for the levels of free O, OH and halogen atoms, which are from separate first-order PBE0 runs in our DFT code.", "CCSD(T)": "On restricted Hartree–Fock orbitals with a frozen core, in def2-TZVPP, plus MP2's change on going to def2-QZVPP. It isn't extrapolated to a complete basis. Transition metals' outer s and p shells, and the d shells of Ga to Br and In to I, are correlated in these valence bases with no counterpoise correction, which overbinds their saddles and complexes (by up to 26 kJ/mol, or 39%, in a few tests in MP2).", "thermal_terms": "Ideal gases at 1 bar, of rigid rotors with unscaled harmonic vibrations, each in one conformer. The entropy of modes under about 100 cm⁻¹ is damped by Grimme's formula. All the methods share these terms.", "rates": "Transition-state theory from the free reactants over each saddle, with Eckart's tunnelling. That is in series with their meeting, as hard spheres 5 Å across, and with the products' parting, by detailed balance with such a meeting (or for a single product, with its falling apart at kT/h). They're forward rates, in the limit of high pressure, with any complex in a steady state. An error of 10 kJ/mol changes one eightfold at 300 °C. The shared entropies' error can be tenfold too, and isn't in the spread."}, "known_errors": ["Against measurements on small molecules, ωB97M-V missed three of our five marks. Its reaction enthalpies are off by 7 kJ/mol on average (8%) in 27 cases with no transition metal, which passed, and by 20 (24%) in 14 with one, which missed. Its 16 rates of abstraction are off threefold on average, which passed. Its 12 other rates are off twentyfold, and their changes between like cases by 106%, which missed. The worst are its only two of transition metals: Ti(NMe2)4 with NH3 is ten million times too slow, for no known reason, and Fe(CO)4 with H2, which changes spin, 20,000 times too fast. Its 20 activation energies are off by 7 kJ/mol (42%), which missed. In that order CCSD(T), which lacks that Ti case, is off by 6%, 16%, elevenfold, eightfold and 21%. Four more cases have no calculated rate. Nearly all the rates are of silanes and germanes, and none is of Mo, W, Ru, Rh or Ir, nor of an exchange between centres, a silylation, an addition to an oxo or a transfer of O.", "In 47 random cases with a rate, most of them small, a separate search from other random starts gave one over ten times higher in 1 (2%), by 300,000 times, and over ten times lower in 2.", "DFT refines only the potential's lowest saddle for a stage, unless that fails. "], "molecules": {"InH2F": {"spin": "singlet", "reacting_bonds": ["In–F 1.96 Å, order 0.80"], "charges_e": ["In +0.63"], "dipole_D": 3.07, "symmetry_number": 2}, "H2": {"spin": "singlet", "reacting_bonds": ["H–H 0.76 Å, order 1.00"], "dipole_D": 0.0, "symmetry_number": 2}, "InH3": {"spin": "singlet", "reacting_bonds": ["In–H 1.72 Å, order 0.96"], "charges_e": ["In +0.45"], "dipole_D": 0.0, "symmetry_number": 6}, "HF": {"spin": "singlet", "reacting_bonds": ["H–F 0.93 Å, order 0.97"], "dipole_D": 1.9, "symmetry_number": 1}}, "reaction_enthalpy_at_298_K_kJ_mol": {"ωB97M-V": 64.7, "PW6B95-D3(BJ)": 69.2, "PBE0-D3(BJ)": 60.2, "r²SCAN-D4": 76.6, "CCSD(T)": 65.1, "range": "16.4 kJ/mol, 24% of their mean size", "signs": "agree"}, "of_which_zero_point_kJ_mol": 6.8, "reaction_entropy_at_298_K_J_mol_K": 7.1, "ωB97M-V_reaction_free_energy_at_1_bar_kJ_mol": {"100 °C": 62.1, "200 °C": 61.7, "300 °C": 61.4, "400 °C": 61.2}, "paths": [{"whole_spin": "singlet", "tries": 192, "path": "The lowest found. A lower one may exist.", "stages": [{"saddle_between": "the reactants' complex and the products' complex, by descents in DFT", "imaginary_mode_cm-1": "1002i", "enthalpy_over_the_free_reactants_at_298_K_kJ_mol": {"ωB97M-V": 76.4, "PW6B95-D3(BJ)": 78.5, "PBE0-D3(BJ)": 66.1, "r²SCAN-D4": 66.0, "CCSD(T)": 81.3, "range": "15.3 kJ/mol, 21% of their mean size", "signs": "agree"}, "of_which_zero_point_kJ_mol": 9.7, "entropy_at_298_K_J_mol_K": -114.2, "parting": ["In–F 2.21 Å, order 0.38", "H–H 1.02 Å, order 0.46"], "forming": ["In–H 1.97 Å, order 0.47", "H–F 1.19 Å, order 0.39"], "other_bonds_between_the_two": ["In–H 2.04 Å, order 0.15"], "charge_on_the_first_reactants_atoms_e": 0.02, "structure_Å": "In 0.00 0.00 0.00; F 1.88 0.07 -1.16; H -0.33 1.58 0.51; H -0.15 -1.58 0.61; H -0.11 -0.07 -1.97; H 0.90 -0.01 -1.83"}]}], "rates": {"°C": [100, 200, 300, 400], "log10_rate_constant_cm3_per_molecule_and_s": {"ωB97M-V": [-22.8, -20.5, -19.0, -17.9], "PW6B95-D3(BJ)": [-23.1, -20.7, -19.2, -18.1], "PBE0-D3(BJ)": [-21.4, -19.4, -18.0, -17.1], "r²SCAN-D4": [-21.6, -19.5, -18.2, -17.2], "CCSD(T)": [-23.5, -21.0, -19.4, -18.3], "range": [2.1, 1.6, 1.4, 1.2]}, "ωB97M-V_log10_chance_per_collision": [-14.0, -11.8, -10.3, -9.2], "ωB97M-V_limited_at_300_°C_by": "a saddle", "ωB97M-V_tunnelling_factor_at_the_highest_saddle": [1.9, 1.5, 1.3, 1.2]}, "run_times": ["search over shapes, conformers and spins, with the learned potential OrbMol-v2, 4 runs (2 to 4 atoms): 10 to 12 s each on 4 vCPUs (AMD EPYC, Intel Xeon).", "ωB97X-D3(BJ) relaxations and vibrations, and single points in four functionals, in PySCF, 4 runs (2 to 4 atoms): 8 to 34 s each on 4 vCPUs (AMD EPYC).", "search for a reaction's path, with the learned potential OrbMol-v2, 2 runs (6 atoms): 51 to 192 s each on 16 vCPUs (AMD EPYC).", "ωB97X-D3(BJ) saddle search and vibrations, and single points in four functionals, in PySCF (6 atoms): 188 s on 4 vCPUs (AMD EPYC).", "CCSD(T) in a triple-zeta basis, and MP2 in that and a quadruple-zeta one, in PySCF, 5 runs (2 to 6 atoms): 4 to 44 s each on 4 vCPUs (AMD EPYC)."]}